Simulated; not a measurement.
{"material": "Fm-3m Mg₂Sn(111) on C2/m MnPS₃(001)", "family": "junctions of semiconductors and insulators", "design": {"substrate": "MnPS3", "film": "Mg2Sn", "fit": 1}, "method": "One abrupt interface between two stoichiometric slabs in vacuum, at 0 K, with the film strained to the substrate. Indices are on the axes of each space group's standard setting. Each crystal was relaxed beforehand in r²SCAN+rVV10 in VASP. The learned potential PET-MAD ranked its faces and endings, and with D3 chose the arrangement, and but for magnetic metals and some other magnets set the film's thinning and inner displacements and each slab's far face, which DFT holds as they are. r²SCAN+rVV10 in our DFT code (PAW, 480 eV, dipole correction) relaxed up to 6 Å on each side of the interface, and the same atoms of each slab alone, for up to three pairs of endings. The values are those of the pair with the highest work of separation less the cost of its two cuts, which is the potential's less what the bare slabs gain in DFT. Band edges are those of the unstrained bulk crystals in HSE06, plus any spin–orbit shift from r²SCAN in VASP, lined up by the atoms' potentials in each slab's middle, and followed to the interface along any field there.", "check_against_measurements": {"summary": "The valence offsets were compared with published measurements on 103 pairs, whatever face was measured, and the conduction offsets on 40, many of them derived from measured gaps. They were 0.91 and 0.93 eV off (root mean square). Half of the valence offsets were within 0.38 eV, but 19 missed by over 1 eV, and the worst by 3.9 eV. Sorted afterwards, those with a face that is said to be made neutral by a partly filled plane, or with a warning of a field, did no better than predicting no change, and those with a gap of over 6 eV were about 1.2 eV off. The work and the dipole are unchecked. About a fifth of the library was added after this comparison: most of its magnets, ordered alloys and semimetals, every crystal of over 24 atoms, and those with Pr, Nd or a noble gas.", "properties": {"valence offset": {"bar": "missed, with a mean error in a change of 0.92 eV, against a bar of 0.35 and 1.76 for predicting no change", "least_change_taken_as_resolved": "0.95 eV"}, "conduction offset": {"bar": "missed, with a mean error in a change of 0.70 eV, against a bar of 0.35 and 1.42 for predicting no change", "least_change_taken_as_resolved": "0.95 eV"}}}, "known_limit": "Our DFT code often warns that a k-mesh, which is shifted off Γ, lacks the crystal's symmetry. For 107 bulk crystals with that warning, the HSE06 gaps were within 0.1 eV of VASP's. Its effect on the slabs is untested.", "warnings": ["HSE06 can miss a magnet's gap by over 1 eV. It makes those of iron(III)'s and chromium(III)'s oxides too wide, and those of manganese(II)'s compounds too narrow.", "Nothing tests how far the two crystals would react in time, or whether this interface could be grown. Other faces, endings or oxygen contents can give very different values."], "caution": "Some of these results are doubtful; see the notes after them.", "substrate": {"formula": "MnPS3", "space_group": "C2/m", "lattice_lengths_A": [6.027, 10.438, 6.794], "face": "(001)", "cells_in_the_ending": 1, "outer_planes_before_relaxing": "S₃, P at 0.5 Å, Mn₂ at 1.6 Å, P at 2.7 Å", "on_the_relaxed_bare_face": "each element's outermost atom lies at a depth of 0.0 Å for S, 0.5 Å for P and 1.6 Å for Mn", "space_group_note": "The group is that without the spins. The cell was relaxed in a magnetic order of lower symmetry.", "hse06_gap_eV": 2.99, "r2scan_rvv10_gap_without_spin_orbit_coupling_eV": 1.91, "spin_orbit_coupling_included": false, "bare_ionisation_energy_eV": 6.69, "bare_electron_affinity_eV": 3.7}, "film": {"formula": "Mg2Sn", "space_group": "Fm-3m", "lattice_lengths_A": [6.737, 6.737, 6.737], "face": "(111)", "cells_in_the_ending": 1, "outer_planes_before_relaxing": "Mg, Sn at 1.0 Å, Mg at 1.9 Å", "on_the_relaxed_bare_face": "each element's outermost atom lies at a depth of 0.0 Å for Mg and 0.8 Å for Sn", "note": "The lattice lengths are the unstrained crystal's, and the bare levels the strained film's.", "hse06_gap_eV": 0.04, "r2scan_rvv10_gap_without_spin_orbit_coupling_eV": 0.2, "spin_orbit_coupling_included": true, "bare_ionisation_energy_eV": 2.82, "bare_electron_affinity_eV": 2.78}, "fit": "7 cells of Mg₂Sn(111) on 4 of MnPS₃(001), with [12-3] along [1-10], in 125.8 Å² and 246 atoms; the film is strained by −4.4% and −4.4% in the plane and +2.2% along its normal", "values": {"valence_offset_eV": 2.65, "conduction_offset_eV": -0.29, "work_of_separation_J_per_m2": 0.59, "shortest_distance_across_A": 2.56, "interface_dipole_eV": -1.22, "alignment": "straddling (type I), with the lower conduction edge in Mg₂Sn and the higher valence edge in Mg₂Sn"}, "standard_errors": {"valence_offset_eV": 0.2, "conduction_offset_eV": 0.2, "interface_dipole_eV": 0.2}, "definitions": {"valence_offset_eV": "The film's valence edge less the substrate's.", "conduction_offset_eV": "The film's conduction edge less the substrate's.", "work_of_separation_J_per_m2": "The energy to part the interface into two relaxed slabs, with the film still strained.", "shortest_distance_across_A": "The shortest distance between an atom of the substrate and one of the film.", "interface_dipole_eV": "How far joining raises the film's levels against the substrate's, from where a common vacuum level puts them.", "standard_errors": "Rough allowances for tied endings, a field in a slab, charge in r²SCAN's bands or a semimetal's gap on the k-mesh. They aren't statistical, and leave out the method's own error."}, "search": ["the learned potential PET-MAD, with D3's dispersion, relaxed 32 placings, and has a work of separation of 0.61 J/m² for this one", "MnPS₃ ends, before relaxing and in one cell of its face, in S₃, P at 0.5 Å, Mn₂ at 1.6 Å, P at 2.7 Å", "Mg₂Sn ends, before relaxing and in one cell of its face, in Mg, Sn at 1.0 Å, Mg at 1.9 Å", "the potential has no spin, and was given Mg in place of Mn", "in the search, magnetic MnPS₃ kept its bulk's structure throughout"], "other_endings": [], "bonding": "shortest distance across 2.56 Å (Mg–S, the film's atom first); contacts within 1.17 times their covalent radii and 0.7 Å of both atoms' shortest: Mg–S 4.0 per nm² at 2.56–2.84 Å", "magnetism": ["bulk MnPS₃ is antiferromagnetic, with 4.4 µB on Mn, which came lowest from 10 collinear starts in VASP's r²SCAN before it was relaxed, though another nearly ties with it; longer and non-collinear orders weren't tried, and the real crystal's may differ", "in our DFT code's spheres, which differ from VASP's, its magnetic atoms nearest the interface have 4.2 to 4.3 µB on Mn, against 4.3 µB on Mn at the bare face; inside the slab they have 4.3 µB on Mn", "MnPS₃'s cells are counted as magnetic ones, and its slab's moments needn't cancel", "with spins started as in the bulk, the joined cell has 0.0 µB, and its parts 0.0"], "moments_of_the_structures_atoms_bohr_magnetons": [0.0, -0.0, -0.0, 0.0, 4.33, -4.33, -0.0, 0.0, 0.0, -0.0, 0.0, 0.0, -0.0, -0.0, 4.33, -4.33, 0.0, -0.0, 0.0, -0.0, 0.0, 0.0, 0.0, 0.0, 4.27, -4.22, -0.0, 0.0, 0.0, -0.0, 0.0, -0.0, -0.0, 0.0, 4.33, -4.33, -0.0, 0.0, 0.0, -0.0, -0.0, 0.0, -0.0, 0.0, 4.33, -4.33, -0.0, 0.0, 0.0, 0.0, 0.0, -0.0, 0.0, -0.0, 4.19, -4.21, -0.0, -0.0, -0.0, 0.0, 0.0, -0.0, -0.0, -0.0, 4.33, -4.33, -0.0, 0.0, 0.0, -0.0, -0.0, 0.0, -0.0, -0.0, 4.33, -4.33, 0.0, 0.0, 0.0, -0.0, -0.0, -0.0, -0.01, 0.0, 4.23, -4.28, -0.0, 0.0, -0.0, -0.0, 0.0, -0.0, -0.0, 0.0, 4.33, -4.33, -0.0, 0.0, 0.0, -0.0, -0.0, -0.0, -0.0, 0.0, 4.33, -4.33, -0.0, 0.0, 0.0, -0.0, 0.0, -0.0, 0.0, -0.0, 4.21, -4.24, 0.0, 0.0, -0.0, 0.0, -0.0, 0.0, -0.0, -0.0, 0.0, 0.0, 0.0, 0.0, -0.0, 0.0, 0.0, -0.0, 0.0, 0.0, 0.0, -0.0, 0.0, 0.0, -0.0, 0.0, -0.0, -0.0, 0.0, -0.0, -0.0, -0.0, 0.0, -0.0, 0.0, 0.0, 0.0, 0.0, -0.0, 0.0, 0.0, -0.0, -0.0, 0.0, -0.0, -0.0, 0.0, -0.0, -0.0, 0.0, 0.0, 0.0, 0.0, -0.0, 0.0, -0.0, -0.0, -0.0, -0.0, 0.0, 0.0, 0.0, -0.0, -0.0, 0.0, 0.0, 0.0, 0.0, -0.0, 0.0, -0.0, -0.0, 0.0, 0.0, 0.0, 0.0, 0.0, 0.0, 0.0, 0.0, -0.0, -0.0, 0.0, -0.0, -0.0, -0.0, -0.0, 0.0, -0.0, 0.0, -0.0, 0.0, -0.0, 0.0, -0.0, -0.0, -0.0, 0.0, -0.0, -0.0, -0.0, 0.0, -0.0, 0.0, 0.0, -0.0, 0.0, -0.0, -0.0, 0.0, 0.0, -0.0, 0.0, -0.0, -0.0, 0.0, -0.0, -0.0, 0.0, -0.0, 0.0, -0.0, -0.0, -0.0, 0.0, -0.0, 0.0, 0.0, -0.0, 0.0, -0.0, -0.0], "structure": {"cell_A": [[6.027, -10.438, 0.0], [12.055, 0.0, 0.0], [0.0, 0.0, 53.76]], "symbols": "S S S P Mn Mn P S S S S S S P Mn Mn P S S S S S S P Mn Mn P S S S S S S P Mn Mn P S S S S S S P Mn Mn P S S S S S S P Mn Mn P S S S S S S P Mn Mn P S S S S S S P Mn Mn P S S S S S S P Mn Mn P S S S S S S P Mn Mn P S S S S S S P Mn Mn P S S S S S S P Mn Mn P S S S Mg Sn Mg Mg Sn Mg Mg Sn Mg Mg Sn Mg Mg Sn Mg Mg Sn Mg Mg Sn Mg Mg Sn Mg Mg Sn Mg Mg Sn Mg Mg Sn Mg Mg Sn Mg Mg Sn Mg Mg Sn Mg Mg Sn Mg Mg Sn Mg Mg Sn Mg Mg Sn Mg Mg Sn Mg Mg Sn Mg Mg Sn Mg Mg Sn Mg Mg Sn Mg Mg Sn Mg Mg Sn Mg Mg Sn Mg Mg Sn Mg Mg Sn Mg Mg Sn Mg Mg Sn Mg Mg Sn Mg Mg Sn Mg Mg Sn Mg Mg Sn Mg Mg Sn Mg Mg Sn Mg Mg Sn Mg Mg Sn Mg Mg Sn Mg Mg Sn Mg Mg Sn Mg Mg Sn Mg", "substrate_atoms": 120, "positions_from_the_learned_potential_A": [[6.05, -1.7, 6.54], [3.03, -3.52, 6.54], [6.12, -5.22, 6.55], [8.08, -5.22, 7.06], [2.05, -1.74, 8.16], [5.07, -3.48, 8.16], [5.06, -0.0, 9.26], [1.0, -0.0, 9.77], [7.1, -3.52, 9.78], [4.09, -1.7, 9.78], [2.01, -1.7, 13.04], [5.02, -3.52, 13.04], [8.11, -5.22, 13.05], [4.04, -5.22, 13.56], [4.04, -1.74, 14.66], [7.05, -3.48, 14.66], [1.02, -0.0, 15.75], [2.98, -0.0, 16.27], [3.06, -3.52, 16.27], [6.07, -1.7, 16.27], [3.99, -1.7, 19.54], [7.01, -3.52, 19.54], [4.07, -5.22, 19.55], [6.03, -5.22, 20.06], [6.03, -1.74, 21.15], [3.01, -3.48, 21.15], [3.01, -0.0, 22.25], [4.97, -0.0, 22.76], [5.05, -3.52, 22.77], [2.03, -1.7, 22.77], [12.07, -1.7, 6.54], [9.06, -3.52, 6.54], [12.15, -5.22, 6.55], [14.11, -5.22, 7.06], [8.08, -1.74, 8.16], [11.09, -3.48, 8.16], [11.09, -0.0, 9.26], [7.02, -0.0, 9.77], [13.13, -3.52, 9.78], [10.11, -1.7, 9.78], [8.03, -1.7, 13.04], [11.05, -3.52, 13.04], [14.14, -5.22, 13.05], [10.07, -5.22, 13.56], [10.07, -1.74, 14.66], [13.08, -3.48, 14.66], [7.05, -0.0, 15.75], [9.01, -0.0, 16.27], [9.09, -3.52, 16.27], [12.1, -1.7, 16.27], [10.02, -1.7, 19.54], [13.03, -3.52, 19.54], [10.1, -5.22, 19.55], [12.06, -5.22, 20.06], [12.05, -1.74, 21.15], [9.04, -3.48, 21.15], [9.04, -0.0, 22.25], [11.0, -0.0, 22.76], [11.08, -3.52, 22.77], [8.06, -1.7, 22.77], [9.06, -6.92, 6.54], [6.05, -8.74, 6.54], [3.11, 0.0, 6.55], [5.07, 0.0, 7.06], [5.07, -6.96, 8.16], [8.08, -8.69, 8.16], [8.08, -5.22, 9.26], [4.01, -5.22, 9.77], [10.11, -8.74, 9.78], [7.1, -6.92, 9.78], [5.02, -6.92, 13.04], [8.03, -8.74, 13.04], [5.1, 0.0, 13.05], [1.03, 0.0, 13.56], [7.05, -6.96, 14.66], [10.07, -8.69, 14.66], [4.04, -5.22, 15.75], [6.0, -5.22, 16.27], [6.07, -8.74, 16.27], [9.09, -6.92, 16.27], [7.01, -6.92, 19.54], [10.02, -8.74, 19.54], [1.06, 0.0, 19.55], [3.02, 0.0, 20.06], [9.04, -6.96, 21.15], [6.03, -8.69, 21.15], [6.02, -5.22, 22.25], [7.99, -5.22, 22.76], [8.06, -8.74, 22.77], [5.05, -6.92, 22.77], [15.09, -6.92, 6.54], [12.07, -8.74, 6.54], [9.14, 0.0, 6.55], [11.1, 0.0, 7.06], [11.09, -6.96, 8.16], [14.11, -8.69, 8.16], [14.1, -5.22, 9.26], [10.04, -5.22, 9.77], [16.14, -8.74, 9.78], [13.13, -6.92, 9.78], [11.05, -6.92, 13.04], [14.06, -8.74, 13.04], [11.12, 0.0, 13.05], [7.06, 0.0, 13.56], [13.08, -6.96, 14.66], [16.09, -8.69, 14.66], [10.06, -5.22, 15.75], [12.03, -5.22, 16.27], [12.1, -8.74, 16.27], [15.12, -6.92, 16.27], [13.03, -6.92, 19.54], [16.05, -8.74, 19.54], [7.08, 0.0, 19.55], [9.04, 0.0, 20.06], [15.07, -6.96, 21.15], [12.05, -8.69, 21.15], [12.05, -5.22, 22.25], [14.01, -5.22, 22.76], [14.09, -8.74, 22.77], [11.08, -6.92, 22.77], [3.66, -3.7, 47.22], [2.8, -1.21, 46.41], [13.14, -3.2, 45.29], [2.8, -1.21, 43.42], [13.13, -3.2, 42.38], [3.66, -3.7, 41.35], [13.13, -3.2, 39.43], [3.66, -3.7, 38.4], [2.8, -1.21, 37.37], [3.66, -3.69, 35.46], [2.8, -1.21, 34.43], [13.13, -3.2, 33.39], [2.8, -1.21, 31.48], [13.13, -3.2, 30.45], [3.66, -3.69, 29.4], [13.12, -3.19, 27.5], [3.64, -3.7, 26.53], [2.73, -1.3, 25.44], [11.41, -5.19, 47.22], [10.55, -2.7, 46.41], [8.83, -4.69, 45.29], [10.55, -2.7, 43.42], [8.83, -4.69, 42.38], [11.41, -5.19, 41.35], [8.82, -4.69, 39.43], [11.41, -5.19, 38.4], [10.55, -2.7, 37.37], [11.41, -5.19, 35.46], [10.55, -2.7, 34.43], [8.83, -4.69, 33.39], [10.55, -2.7, 31.48], [8.83, -4.69, 30.45], [11.41, -5.2, 29.38], [8.83, -4.71, 27.46], [11.43, -5.22, 26.5], [10.6, -2.78, 25.42], [12.27, -0.72, 47.22], [5.38, -8.67, 46.41], [9.69, -0.22, 45.29], [5.38, -8.67, 43.42], [9.69, -0.22, 42.38], [12.27, -0.71, 41.35], [9.69, -0.22, 39.43], [12.27, -0.71, 38.4], [5.38, -8.67, 37.37], [12.27, -0.71, 35.46], [5.38, -8.67, 34.43], [9.69, -0.22, 33.39], [5.38, -8.67, 31.48], [9.69, -0.22, 30.45], [12.27, -0.71, 29.36], [9.69, -0.21, 27.47], [12.24, -0.71, 26.44], [5.4, -8.67, 25.24], [7.97, -2.21, 47.22], [13.13, -10.16, 46.41], [5.39, -1.71, 45.29], [13.13, -10.16, 43.42], [5.38, -1.71, 42.38], [7.97, -2.2, 41.35], [5.38, -1.71, 39.43], [7.97, -2.2, 38.4], [13.13, -10.16, 37.37], [7.96, -2.2, 35.46], [13.13, -10.16, 34.43], [5.38, -1.71, 33.39], [13.13, -10.16, 31.48], [5.38, -1.71, 30.45], [7.97, -2.21, 29.35], [5.39, -1.69, 27.46], [7.99, -2.21, 26.42], [13.14, -10.13, 25.45], [14.86, -8.17, 47.22], [13.99, -5.69, 46.41], [12.27, -7.67, 45.29], [13.99, -5.68, 43.42], [12.27, -7.67, 42.38], [14.86, -8.17, 41.35], [12.27, -7.67, 39.43], [14.85, -8.17, 38.4], [13.99, -5.68, 37.37], [14.85, -8.17, 35.46], [13.99, -5.68, 34.43], [12.27, -7.67, 33.39], [13.99, -5.68, 31.48], [12.27, -7.67, 30.45], [14.86, -8.17, 29.35], [12.28, -7.71, 27.45], [14.9, -8.16, 26.42], [14.01, -5.65, 25.45], [10.55, -9.66, 47.22], [9.69, -7.18, 46.41], [7.97, -9.17, 45.29], [9.69, -7.17, 43.42], [7.97, -9.16, 42.38], [10.55, -9.66, 41.35], [7.96, -9.16, 39.43], [10.55, -9.66, 38.4], [9.69, -7.17, 37.37], [10.55, -9.66, 35.46], [9.69, -7.17, 34.43], [7.97, -9.16, 33.39], [9.69, -7.17, 31.48], [7.97, -9.16, 30.45], [10.54, -9.66, 29.34], [7.94, -9.15, 27.45], [10.51, -9.67, 26.39], [9.75, -7.15, 25.33], [7.11, -6.68, 47.22], [6.24, -4.19, 46.41], [4.52, -6.18, 45.29], [6.24, -4.19, 43.42], [4.52, -6.18, 42.38], [7.11, -6.68, 41.35], [4.52, -6.18, 39.43], [7.11, -6.68, 38.4], [6.24, -4.19, 37.37], [7.1, -6.68, 35.46], [6.24, -4.19, 34.43], [4.52, -6.18, 33.39], [6.24, -4.19, 31.48], [4.52, -6.18, 30.45], [7.11, -6.68, 29.34], [4.56, -6.19, 27.47], [7.12, -6.69, 26.38], [6.19, -4.14, 25.45]], "relaxed_positions_A": [[6.05, -1.7, 6.54], [3.03, -3.52, 6.54], [6.12, -5.22, 6.55], [8.08, -5.22, 7.06], [2.05, -1.74, 8.16], [5.07, -3.48, 8.16], [5.06, 0.0, 9.26], [1.0, 0.0, 9.77], [7.1, -3.52, 9.78], [4.09, -1.7, 9.78], [2.01, -1.7, 13.04], [5.02, -3.52, 13.04], [8.11, -5.22, 13.05], [4.04, -5.22, 13.56], [4.04, -1.74, 14.66], [7.05, -3.48, 14.66], [1.02, 0.0, 15.75], [2.98, 0.0, 16.27], [3.06, -3.52, 16.27], [6.07, -1.7, 16.27], [3.94, -1.77, 19.53], [7.03, -3.54, 19.5], [4.08, -5.21, 19.54], [6.05, -5.23, 20.02], [6.03, -1.74, 20.98], [3.03, -3.55, 21.23], [3.02, -0.02, 22.23], [5.0, -0.11, 22.66], [5.21, -3.55, 22.82], [2.08, -1.71, 22.85], [12.07, -1.7, 6.54], [9.06, -3.52, 6.54], [12.15, -5.22, 6.55], [14.11, -5.22, 7.06], [8.08, -1.74, 8.16], [11.09, -3.48, 8.16], [11.09, 0.0, 9.26], [7.02, 0.0, 9.77], [13.13, -3.52, 9.78], [10.11, -1.7, 9.78], [8.03, -1.7, 13.04], [11.05, -3.52, 13.04], [14.14, -5.22, 13.05], [10.07, -5.22, 13.56], [10.07, -1.74, 14.66], [13.08, -3.48, 14.66], [7.05, 0.0, 15.75], [9.01, 0.0, 16.27], [9.09, -3.52, 16.27], [12.1, -1.7, 16.27], [10.01, -1.65, 19.48], [13.02, -3.56, 19.8], [10.15, -5.2, 19.72], [12.04, -5.21, 20.53], [11.99, -1.74, 21.19], [9.05, -3.43, 21.13], [8.98, 0.05, 22.19], [10.94, 0.15, 22.77], [10.86, -3.19, 22.76], [7.95, -1.63, 22.67], [9.06, -6.92, 6.54], [6.05, -8.74, 6.54], [3.11, 0.0, 6.55], [5.07, 0.0, 7.06], [5.07, -6.96, 8.16], [8.08, -8.69, 8.16], [8.08, -5.22, 9.26], [4.01, -5.22, 9.77], [10.11, -8.74, 9.78], [7.1, -6.92, 9.78], [5.02, -6.92, 13.04], [8.03, -8.74, 13.04], [5.1, 0.0, 13.05], [1.03, 0.0, 13.56], [7.05, -6.96, 14.66], [10.07, -8.69, 14.66], [4.04, -5.22, 15.75], [6.0, -5.22, 16.27], [6.07, -8.74, 16.27], [9.09, -6.92, 16.27], [7.04, -6.92, 19.49], [9.97, -8.8, 19.47], [1.01, -0.06, 19.55], [2.99, -0.05, 20.03], [9.07, -6.99, 21.11], [6.03, -8.7, 21.02], [6.11, -5.27, 22.23], [8.06, -5.23, 22.75], [8.0, -8.81, 22.77], [5.14, -7.0, 22.72], [15.09, -6.92, 6.54], [12.07, -8.74, 6.54], [9.14, 0.0, 6.55], [11.1, 0.0, 7.06], [11.09, -6.96, 8.16], [14.11, -8.69, 8.16], [14.1, -5.22, 9.26], [10.04, -5.22, 9.77], [16.14, -8.74, 9.78], [13.13, -6.92, 9.78], [11.05, -6.92, 13.04], [14.06, -8.74, 13.04], [11.12, 0.0, 13.05], [7.06, 0.0, 13.56], [13.08, -6.96, 14.66], [16.09, -8.69, 14.66], [10.06, -5.22, 15.75], [12.03, -5.22, 16.27], [12.1, -8.74, 16.27], [15.12, -6.92, 16.27], [12.98, -6.86, 19.74], [16.02, -8.68, 19.5], [7.06, 0.04, 19.46], [9.03, 0.04, 19.98], [15.06, -6.94, 21.16], [11.98, -8.7, 21.11], [12.0, -5.23, 22.89], [14.3, -5.28, 22.79], [13.98, -8.75, 22.76], [10.88, -7.19, 22.77], [3.67, -3.7, 47.19], [2.81, -1.21, 46.38], [13.15, -3.2, 45.27], [2.81, -1.21, 43.4], [13.15, -3.2, 42.36], [3.67, -3.69, 41.32], [13.14, -3.2, 39.41], [3.67, -3.69, 38.38], [2.81, -1.21, 37.35], [3.67, -3.69, 35.43], [2.81, -1.21, 34.41], [13.15, -3.2, 33.37], [2.81, -1.21, 31.46], [13.15, -3.2, 30.43], [3.67, -3.69, 29.37], [13.12, -3.2, 27.47], [3.66, -3.69, 26.51], [2.74, -1.28, 25.44], [11.42, -5.19, 47.19], [10.56, -2.7, 46.38], [8.84, -4.69, 45.27], [10.56, -2.7, 43.4], [8.84, -4.69, 42.36], [11.42, -5.19, 41.32], [8.84, -4.69, 39.41], [11.42, -5.19, 38.38], [10.56, -2.7, 37.35], [11.42, -5.18, 35.43], [10.56, -2.7, 34.41], [8.84, -4.69, 33.37], [10.56, -2.7, 31.46], [8.84, -4.69, 30.43], [11.42, -5.19, 29.33], [8.87, -4.69, 27.41], [11.45, -5.2, 26.36], [10.57, -2.72, 25.26], [12.28, -0.71, 47.19], [5.4, -8.67, 46.38], [9.7, -0.22, 45.27], [5.4, -8.66, 43.4], [9.7, -0.21, 42.36], [12.28, -0.71, 41.32], [9.7, -0.21, 39.41], [12.28, -0.71, 38.38], [5.4, -8.66, 37.35], [12.28, -0.71, 35.43], [5.4, -8.66, 34.41], [9.7, -0.21, 33.37], [5.39, -8.66, 31.46], [9.7, -0.21, 30.43], [12.28, -0.71, 29.34], [9.7, -0.2, 27.46], [12.25, -0.71, 26.43], [5.38, -8.67, 25.3], [7.98, -2.21, 47.19], [13.15, -10.16, 46.38], [5.4, -1.71, 45.27], [13.15, -10.16, 43.4], [5.4, -1.71, 42.36], [7.98, -2.2, 41.32], [5.39, -1.71, 39.41], [7.98, -2.2, 38.38], [13.15, -10.16, 37.35], [7.98, -2.2, 35.43], [13.15, -10.16, 34.41], [5.4, -1.71, 33.37], [13.14, -10.16, 31.46], [5.4, -1.71, 30.43], [7.98, -2.21, 29.33], [5.42, -1.69, 27.46], [8.0, -2.2, 26.39], [13.14, -10.12, 25.41], [14.87, -8.17, 47.19], [14.01, -5.68, 46.38], [12.29, -7.67, 45.27], [14.01, -5.68, 43.4], [12.28, -7.67, 42.36], [14.87, -8.17, 41.32], [12.28, -7.67, 39.41], [14.87, -8.17, 38.38], [14.01, -5.68, 37.35], [14.86, -8.17, 35.43], [14.01, -5.68, 34.41], [12.28, -7.67, 33.37], [14.0, -5.68, 31.46], [12.28, -7.67, 30.43], [14.87, -8.16, 29.34], [12.29, -7.67, 27.43], [14.89, -8.14, 26.41], [14.08, -5.64, 25.31], [10.56, -9.66, 47.19], [9.7, -7.18, 46.38], [7.98, -9.16, 45.27], [9.7, -7.17, 43.4], [7.98, -9.16, 42.36], [10.56, -9.66, 41.32], [7.98, -9.16, 39.41], [10.56, -9.66, 38.38], [9.7, -7.17, 37.35], [10.56, -9.66, 35.43], [9.7, -7.17, 34.41], [7.98, -9.16, 33.37], [9.7, -7.17, 31.46], [7.98, -9.16, 30.43], [10.55, -9.66, 29.32], [7.97, -9.14, 27.44], [10.54, -9.67, 26.39], [9.76, -7.22, 25.17], [7.12, -6.68, 47.19], [6.26, -4.19, 46.38], [4.54, -6.18, 45.27], [6.26, -4.19, 43.4], [4.53, -6.18, 42.36], [7.12, -6.68, 41.32], [4.53, -6.18, 39.41], [7.12, -6.68, 38.38], [6.26, -4.19, 37.35], [7.12, -6.68, 35.43], [6.26, -4.19, 34.41], [4.54, -6.18, 33.37], [6.25, -4.19, 31.46], [4.53, -6.18, 30.43], [7.12, -6.68, 29.31], [4.58, -6.18, 27.46], [7.15, -6.67, 26.33], [6.2, -4.13, 25.42]], "largest_force_eV_per_A": 0.054}, "notes_on_the_results": {"warnings": ["r²SCAN all but closes Mg₂Sn's gap, so its edges are less sure.", "In r²SCAN's narrower gaps the two crystals' bands overlap, so charge that passes between them may make the offsets too small."]}, "run_times": ["structure search with the learned potential PET-MAD and D3 (246 atoms): 185 s on 16 vCPUs (AMD EPYC).", "r²SCAN+rVV10 potentials and edges of a bulk crystal in our DFT code, 2 runs (3 to 10 atoms): 4 to 22 s each on 16 vCPUs (AMD EPYC).", "HSE06 band edges of a bulk crystal in our DFT code, 2 runs (3 to 10 atoms): 6 to 52 s each on 16 vCPUs (AMD EPYC).", "r²SCAN+rVV10 relaxation of a slab in our DFT code (246 atoms): 2,460 s on 60 vCPUs (AMD EPYC).", "r²SCAN+rVV10 single point of a slab in our DFT code (246 atoms): 430 s on 60 vCPUs (Intel Xeon).", "r²SCAN+rVV10 relaxation of a slab in our DFT code, 2 runs (120 to 126 atoms): 111 to 149 s each on 16 vCPUs (AMD EPYC).", "r²SCAN+rVV10 single point of a slab in our DFT code, 2 runs (120 to 126 atoms): 61 to 113 s each on 16 vCPUs (AMD EPYC)."]}